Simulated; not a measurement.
{"material": "P-43m Cu₃VS₄(110) on P6₃/mmc WS₂(0001)", "family": "junctions of semiconductors and insulators", "design": {"substrate": "WS2", "film": "Cu3VS4", "fit": 1}, "method": "One abrupt interface between two stoichiometric slabs in vacuum, at 0 K, with the film strained to the substrate. Indices are on the axes of each space group's standard setting. Each crystal was relaxed beforehand in r²SCAN+rVV10 in VASP. The learned potential PET-MAD ranked its faces and endings, and with D3 chose the arrangement, and but for magnetic metals and some other magnets set the film's thinning and inner displacements and each slab's far face, which DFT holds as they are. r²SCAN+rVV10 in our DFT code (PAW, 480 eV, dipole correction) relaxed up to 6 Å on each side of the interface, and the same atoms of each slab alone, for up to three pairs of endings. The values are those of the pair with the highest work of separation less the cost of its two cuts, which is the potential's less what the bare slabs gain in DFT. That pair's bare film is then compared, by its shape, with a table, made once beforehand, of the substrates that this library's calculations relaxed for the same cut of its face. Here the most like of them lies clearly above the lowest in a cell that tiles this one, of those with no more paired anions. So the film is also started from that lowest slab, strained to fit, and relaxed and run in the same way as the search's. It ends 0.11 J/m² lower, so the work of separation, the film's bare levels and the dipole are that film's. The field that carries the film's band edges to the interface in the joined cell is still fitted with the search's own film. Band edges are those of the unstrained bulk crystals in HSE06, plus any spin–orbit shift, lined up by the atoms' potentials in each slab's middle, and followed to the interface along any field there. The spin–orbit shifts of WS₂ and Cu₃VS₄ are from r²SCAN in VASP.", "check_against_measurements": {"summary": "The valence offsets were compared with published measurements on 103 pairs, whatever face was measured, and the conduction offsets on 40, many of them derived from measured gaps. They were 0.91 and 0.93 eV off (root mean square). Half of the valence offsets were within 0.38 eV, but 19 missed by over 1 eV, and the worst by 3.9 eV. Sorted afterwards, those with a face that is said to be made neutral by a partly filled plane, or with a warning of a field, did no better than predicting no change, and those with a gap of over 6 eV were about 1.2 eV off. The work and the dipole are unchecked. About a fifth of the library was added after this comparison: most of its magnets, ordered alloys and semimetals, every crystal of over 24 atoms, and those with Pr, Nd or a noble gas.", "properties": {"valence offset": {"bar": "missed, with a mean error in a change of 0.92 eV, against a bar of 0.35 and 1.76 for predicting no change", "least_change_taken_as_resolved": "0.95 eV"}, "conduction offset": {"bar": "missed, with a mean error in a change of 0.70 eV, against a bar of 0.35 and 1.42 for predicting no change", "least_change_taken_as_resolved": "0.95 eV"}}}, "warnings": ["Nothing tests how far the two crystals would react in time, or whether this interface could be grown. Other faces, endings or oxygen contents can give very different values."], "caution": "Some of these results are doubtful; see the notes after them.", "substrate": {"formula": "WS2", "space_group": "P6_3/mmc", "lattice_lengths_A": [3.167, 3.167, 12.419], "face": "(0001)", "cells_in_the_ending": 1, "outer_planes_before_relaxing": "S, W at 1.6 Å", "on_the_relaxed_bare_face": "each element's outermost atom lies at a depth of 0.0 Å for S and 1.6 Å for W", "hse06_gap_eV": 1.5, "r2scan_rvv10_gap_without_spin_orbit_coupling_eV": 1.11, "spin_orbit_coupling_included": true, "bare_ionisation_energy_eV": 5.45, "bare_electron_affinity_eV": 3.96}, "film": {"formula": "Cu3VS4", "space_group": "P-43m", "lattice_lengths_A": [5.342, 5.342, 5.342], "face": "(110)", "cells_in_the_ending": 1, "outer_planes_before_relaxing": "CuS, CuVS₂ at 1.9 Å (the cut goes through a plane of Cu₂S₂, and leaves it partly filled, with CuS)", "on_the_relaxed_bare_face": "each element's outermost atom lies at a depth of 0.0 Å for S, 1.6 Å for V and 1.7 Å for Cu", "note": "The lattice lengths are the unstrained crystal's, and the bare levels the strained film's.", "hse06_gap_eV": 2.0, "r2scan_rvv10_gap_without_spin_orbit_coupling_eV": 1.19, "spin_orbit_coupling_included": true, "bare_ionisation_energy_eV": 7.0, "bare_electron_affinity_eV": 5.0}, "fit": "2 cells of Cu₃VS₄(110) on 10 of WS₂(0001), with [001] along [1-100], in 86.9 Å² and 216 atoms; the film is strained by +4.8% and +2.7% in the plane and −2.7% along its normal", "values": {"valence_offset_eV": 0.63, "conduction_offset_eV": 1.14, "work_of_separation_J_per_m2": 0.33, "shortest_distance_across_A": 2.18, "interface_dipole_eV": null, "alignment": "staggered (type II), with the lower conduction edge in WS₂ and the higher valence edge in Cu₃VS₄"}, "standard_errors": {}, "definitions": {"valence_offset_eV": "The film's valence edge less the substrate's.", "conduction_offset_eV": "The film's conduction edge less the substrate's.", "work_of_separation_J_per_m2": "The energy to part the interface into two relaxed slabs, with the film still strained.", "shortest_distance_across_A": "The shortest distance between an atom of the substrate and one of the film.", "interface_dipole_eV": "How far joining raises the film's levels against the substrate's, from where a common vacuum level puts them."}, "search": ["the learned potential PET-MAD, with D3's dispersion, relaxed 32 placings, and has a work of separation of 0.56 J/m² for this one, against its own bare slabs", "WS₂ ends, before relaxing and in one cell of its face, in S, W at 1.6 Å", "Cu₃VS₄ ends, before relaxing and in one cell of its face, in CuS, CuVS₂ at 1.9 Å (the cut goes through a plane of Cu₂S₂, and leaves it partly filled, with CuS)"], "other_endings": [], "bonding": "shortest distance across 2.18 Å (Cu–S, the film's atom first); contacts within 1.17 times their covalent radii and 0.7 Å of both atoms' shortest: Cu–S 2.3 per nm² at 2.18–2.27 Å", "structure": {"cell_A": [[0.0, 5.486, 0.0], [-15.837, 0.0, 0.0], [0.0, 0.0, 60.48]], "symbols": "S W S S W S S W S S W S S W S S W S S W S S W S S W S S W S S W S S W S S W S S W S S W S S W S S W S S W S S W S S W S S W S S W S S W S S W S S W S S W S S W S S W S S W S S W S S W S S W S S W S S W S S W S S W S S W S S W S S W S S W S Cu S Cu V S S S Cu Cu S Cu V S S S Cu Cu S Cu V S S S Cu Cu S Cu V S S S Cu Cu S Cu V S S S Cu Cu S Cu V S S S Cu Cu S Cu V S S S Cu Cu S Cu V S S S Cu Cu S Cu V S S S Cu Cu S Cu V S S S Cu Cu S Cu V S S S Cu Cu S Cu V S S S Cu", "substrate_atoms": 120, "positions_from_the_learned_potential_A": [[-11.08, 0.91, 7.22], [-12.67, 1.83, 8.78], [-11.09, 0.91, 10.34], [-12.67, 1.83, 13.39], [-11.09, 0.91, 14.95], [-12.67, 1.83, 16.52], [-11.09, 0.91, 19.6], [-12.67, 1.83, 21.16], [-11.09, 0.91, 22.73], [-14.23, 2.76, 25.7], [-12.65, 1.84, 27.26], [-14.22, 2.76, 28.84], [-12.67, 3.66, 7.22], [-14.25, 4.57, 8.78], [-12.67, 3.66, 10.34], [-14.25, 4.57, 13.39], [-12.67, 3.66, 14.95], [-14.25, 4.57, 16.52], [-12.67, 3.66, 19.6], [-14.25, 4.57, 21.16], [-12.67, 3.66, 22.73], [-15.83, 0.01, 25.74], [-14.21, 4.58, 27.27], [-15.78, 0.03, 28.82], [-7.92, 0.91, 7.22], [-9.5, 1.83, 8.78], [-7.92, 0.91, 10.34], [-9.5, 1.83, 13.39], [-7.92, 0.91, 14.95], [-9.5, 1.83, 16.52], [-7.92, 0.91, 19.6], [-9.5, 1.83, 21.16], [-7.92, 0.91, 22.73], [-11.06, 2.76, 25.7], [-9.48, 1.85, 27.26], [-11.07, 2.76, 28.83], [-9.5, 3.66, 7.22], [-11.09, 4.57, 8.78], [-9.5, 3.66, 10.34], [-11.09, 4.57, 13.39], [-9.5, 3.66, 14.95], [-11.09, 4.57, 16.52], [-9.5, 3.66, 19.6], [-11.09, 4.57, 21.16], [-9.5, 3.66, 22.73], [-12.65, 0.02, 25.7], [-11.07, 4.59, 27.26], [-12.64, 0.02, 28.83], [-4.75, 0.91, 7.22], [-6.34, 1.83, 8.78], [-4.75, 0.91, 10.34], [-6.33, 1.83, 13.39], [-4.75, 0.91, 14.95], [-6.33, 1.83, 16.52], [-4.75, 0.91, 19.6], [-6.33, 1.83, 21.16], [-4.75, 0.91, 22.73], [-7.87, 2.76, 25.73], [-6.31, 1.84, 27.33], [-7.92, 2.75, 28.84], [-6.33, 3.66, 7.22], [-7.92, 4.57, 8.78], [-6.33, 3.66, 10.34], [-7.92, 4.57, 13.39], [-6.33, 3.66, 14.95], [-7.92, 4.57, 16.52], [-6.33, 3.66, 19.6], [-7.92, 4.57, 21.16], [-6.33, 3.66, 22.73], [-9.47, 0.01, 25.71], [-7.91, 4.58, 27.3], [-9.51, 0.04, 28.82], [-1.58, 0.91, 7.22], [-3.17, 1.83, 8.78], [-1.58, 0.91, 10.34], [-3.17, 1.83, 13.39], [-1.58, 0.91, 14.95], [-3.17, 1.83, 16.52], [-1.58, 0.91, 19.6], [-3.17, 1.83, 21.16], [-1.58, 0.91, 22.73], [-4.73, 2.76, 25.78], [-3.15, 1.83, 27.32], [-4.73, 2.75, 28.91], [-3.17, 3.66, 7.22], [-4.75, 4.57, 8.78], [-3.17, 3.66, 10.34], [-4.75, 4.57, 13.39], [-3.17, 3.66, 14.95], [-4.75, 4.57, 16.52], [-3.17, 3.66, 19.6], [-4.75, 4.57, 21.16], [-3.17, 3.66, 22.73], [-6.3, 0.01, 25.78], [-4.73, 4.58, 27.36], [-6.36, 0.01, 28.93], [-14.25, 0.91, 7.22], [-0.0, 1.83, 8.78], [-14.25, 0.91, 10.34], [-0.0, 1.83, 13.39], [-14.25, 0.91, 14.95], [-0.0, 1.83, 16.52], [-14.25, 0.91, 19.6], [-0.0, 1.83, 21.16], [-14.25, 0.91, 22.73], [-1.58, 2.76, 25.74], [-15.81, 1.86, 27.27], [-1.54, 2.74, 28.85], [-15.84, 3.66, 7.22], [-1.58, 4.57, 8.78], [-15.84, 3.66, 10.34], [-1.58, 4.57, 13.39], [-0.0, 3.66, 14.95], [-1.58, 4.57, 16.52], [-0.0, 3.66, 19.6], [-1.58, 4.57, 21.16], [-0.0, 3.66, 22.73], [-3.16, 0.01, 25.77], [-1.57, 4.58, 27.31], [-3.13, 0.01, 28.9], [-10.87, 5.29, 52.95], [-12.74, 4.22, 53.26], [-12.82, 2.8, 51.45], [-12.86, 0.06, 51.49], [-10.98, 1.38, 51.44], [-6.67, 1.33, 51.53], [-12.87, 4.28, 49.68], [-6.91, 0.04, 49.66], [-10.86, 5.47, 49.64], [-8.88, 4.26, 49.6], [-8.88, 2.8, 47.81], [-8.88, 0.06, 47.81], [-7.08, 1.35, 47.8], [-10.67, 1.35, 47.81], [-8.88, 4.26, 46.02], [-10.85, 0.01, 45.97], [-6.89, 0.0, 45.97], [-12.83, 4.26, 45.92], [-12.84, 2.8, 44.13], [-12.83, 0.06, 44.13], [-11.04, 1.35, 44.13], [-6.71, 1.35, 44.13], [-12.84, 4.26, 42.34], [-6.9, 0.01, 42.29], [-10.85, 0.0, 42.29], [-8.88, 4.26, 42.25], [-8.88, 2.8, 40.46], [-8.88, 0.06, 40.46], [-7.08, 1.35, 40.46], [-10.67, 1.35, 40.46], [-8.88, 4.26, 38.67], [-10.85, 0.01, 38.62], [-6.89, 0.0, 38.62], [-12.83, 4.26, 38.57], [-12.83, 2.8, 36.77], [-12.81, 0.05, 36.76], [-11.03, 1.35, 36.78], [-6.73, 1.33, 36.75], [-12.77, 4.26, 34.97], [-6.81, 5.48, 34.88], [-10.78, 0.01, 34.94], [-8.79, 4.24, 34.94], [-8.75, 2.71, 33.2], [-8.82, 5.47, 33.1], [-6.96, 1.24, 32.94], [-10.54, 1.27, 33.07], [-8.89, 4.11, 31.43], [-7.16, 0.02, 31.06], [-2.95, 5.29, 52.95], [-4.82, 4.22, 53.26], [-4.9, 2.8, 51.45], [-4.94, 0.06, 51.49], [-3.07, 1.38, 51.44], [-14.59, 1.33, 51.53], [-4.95, 4.28, 49.68], [-14.83, 0.04, 49.66], [-2.95, 5.47, 49.64], [-0.96, 4.26, 49.6], [-0.97, 2.8, 47.81], [-0.96, 0.06, 47.81], [-15.0, 1.35, 47.8], [-2.76, 1.35, 47.81], [-0.96, 4.26, 46.02], [-2.94, 0.01, 45.97], [-14.81, 0.0, 45.97], [-4.92, 4.26, 45.92], [-4.93, 2.8, 44.13], [-4.92, 0.06, 44.13], [-3.12, 1.35, 44.13], [-14.63, 1.35, 44.13], [-4.92, 4.26, 42.34], [-14.81, 0.01, 42.29], [-2.93, 0.0, 42.29], [-0.96, 4.26, 42.25], [-0.97, 2.8, 40.46], [-0.96, 0.06, 40.46], [-15.0, 1.35, 40.46], [-2.76, 1.35, 40.46], [-0.96, 4.26, 38.67], [-2.94, 0.01, 38.62], [-14.81, 0.0, 38.62], [-4.92, 4.26, 38.57], [-4.95, 2.8, 36.79], [-4.92, 0.07, 36.8], [-3.14, 1.38, 36.84], [-14.61, 1.32, 36.72], [-4.86, 4.25, 35.02], [-14.74, 5.47, 34.83], [-2.86, 5.44, 35.12], [-0.88, 4.22, 35.04], [-0.97, 2.7, 33.28], [-1.1, 5.46, 33.23], [-15.07, 1.18, 32.85], [-2.78, 1.3, 33.32], [-1.48, 4.12, 31.59], [-15.72, 0.08, 31.0]], "relaxed_positions_A": [[-11.08, 0.91, 7.22], [-12.67, 1.83, 8.78], [-11.09, 0.91, 10.34], [-12.67, 1.83, 13.39], [-11.09, 0.91, 14.95], [-12.67, 1.83, 16.52], [-11.09, 0.91, 19.6], [-12.67, 1.83, 21.16], [-11.09, 0.91, 22.73], [-14.23, 2.76, 25.77], [-12.64, 1.84, 27.33], [-14.2, 2.76, 28.91], [-12.67, 3.66, 7.22], [-14.25, 4.57, 8.78], [-12.67, 3.66, 10.34], [-14.25, 4.57, 13.39], [-12.67, 3.66, 14.95], [-14.25, 4.57, 16.52], [-12.67, 3.66, 19.6], [-14.25, 4.57, 21.16], [-12.67, 3.66, 22.73], [-15.83, 0.01, 25.81], [-14.2, 4.58, 27.34], [-15.75, 0.03, 28.9], [-7.92, 0.91, 7.22], [-9.5, 1.83, 8.78], [-7.92, 0.91, 10.34], [-9.5, 1.83, 13.39], [-7.92, 0.91, 14.95], [-9.5, 1.83, 16.52], [-7.92, 0.91, 19.6], [-9.5, 1.83, 21.16], [-7.92, 0.91, 22.73], [-11.06, 2.76, 25.76], [-9.48, 1.85, 27.33], [-11.06, 2.76, 28.9], [-9.5, 3.66, 7.22], [-11.09, 4.57, 8.78], [-9.5, 3.66, 10.34], [-11.09, 4.57, 13.39], [-9.5, 3.66, 14.95], [-11.09, 4.57, 16.52], [-9.5, 3.66, 19.6], [-11.09, 4.57, 21.16], [-9.5, 3.66, 22.73], [-12.64, 0.02, 25.77], [-11.06, 4.59, 27.33], [-12.63, 0.02, 28.9], [-4.75, 0.91, 7.22], [-6.34, 1.83, 8.78], [-4.75, 0.91, 10.34], [-6.33, 1.83, 13.39], [-4.75, 0.91, 14.95], [-6.33, 1.83, 16.52], [-4.75, 0.91, 19.6], [-6.33, 1.83, 21.16], [-4.75, 0.91, 22.73], [-7.86, 2.76, 25.81], [-6.3, 1.84, 27.41], [-7.92, 2.74, 28.92], [-6.33, 3.66, 7.22], [-7.92, 4.57, 8.78], [-6.33, 3.66, 10.34], [-7.92, 4.57, 13.39], [-6.33, 3.66, 14.95], [-7.92, 4.57, 16.52], [-6.33, 3.66, 19.6], [-7.92, 4.57, 21.16], [-6.33, 3.66, 22.73], [-9.46, 0.01, 25.77], [-7.91, 4.58, 27.38], [-9.51, 0.04, 28.89], [-1.58, 0.91, 7.22], [-3.17, 1.83, 8.78], [-1.58, 0.91, 10.34], [-3.17, 1.83, 13.39], [-1.58, 0.91, 14.95], [-3.17, 1.83, 16.52], [-1.58, 0.91, 19.6], [-3.17, 1.83, 21.16], [-1.58, 0.91, 22.73], [-4.72, 2.77, 25.87], [-3.14, 1.83, 27.41], [-4.72, 2.74, 29.0], [-3.17, 3.66, 7.22], [-4.75, 4.57, 8.78], [-3.17, 3.66, 10.34], [-4.75, 4.57, 13.39], [-3.17, 3.66, 14.95], [-4.75, 4.57, 16.52], [-3.17, 3.66, 19.6], [-4.75, 4.57, 21.16], [-3.17, 3.66, 22.73], [-6.29, 0.01, 25.87], [-4.72, 4.58, 27.45], [-6.36, 0.01, 29.02], [-14.25, 0.91, 7.22], [-0.0, 1.83, 8.78], [-14.25, 0.91, 10.34], [0.0, 1.83, 13.39], [-14.25, 0.91, 14.95], [0.0, 1.83, 16.52], [-14.25, 0.91, 19.6], [0.0, 1.83, 21.16], [-14.25, 0.91, 22.73], [-1.58, 2.76, 25.82], [-15.8, 1.86, 27.35], [-1.53, 2.73, 28.93], [-15.84, 3.66, 7.22], [-1.58, 4.57, 8.78], [-15.84, 3.66, 10.34], [-1.58, 4.57, 13.39], [0.0, 3.66, 14.95], [-1.58, 4.57, 16.52], [0.0, 3.66, 19.6], [-1.58, 4.57, 21.16], [0.0, 3.66, 22.73], [-3.16, 0.0, 25.86], [-1.56, 4.58, 27.4], [-3.12, 0.01, 28.99], [-10.9, 5.28, 52.98], [-12.76, 4.21, 53.3], [-12.84, 2.79, 51.49], [-12.88, 0.05, 51.52], [-11.01, 1.37, 51.48], [-6.69, 1.32, 51.57], [-12.89, 4.27, 49.72], [-6.94, 0.03, 49.7], [-10.89, 5.45, 49.67], [-8.9, 4.25, 49.63], [-8.91, 2.79, 47.84], [-8.9, 0.05, 47.84], [-7.1, 1.34, 47.84], [-10.7, 1.34, 47.84], [-8.9, 4.25, 46.05], [-10.88, -0.0, 46.0], [-6.92, -0.01, 46.0], [-12.86, 4.25, 45.95], [-12.87, 2.79, 44.16], [-12.86, 0.05, 44.16], [-11.06, 1.34, 44.16], [-6.74, 1.34, 44.16], [-12.86, 4.25, 42.38], [-6.92, -0.0, 42.33], [-10.88, -0.01, 42.33], [-8.9, 4.25, 42.28], [-8.91, 2.79, 40.49], [-8.9, 0.05, 40.49], [-7.1, 1.34, 40.49], [-10.7, 1.34, 40.49], [-8.9, 4.25, 38.7], [-10.88, -0.0, 38.65], [-6.92, -0.01, 38.65], [-12.86, 4.25, 38.61], [-12.84, 2.79, 36.8], [-12.83, 0.04, 36.8], [-11.05, 1.33, 36.82], [-6.74, 1.32, 36.79], [-12.79, 4.25, 35.0], [-6.83, 5.46, 34.93], [-10.8, -0.0, 34.98], [-8.81, 4.25, 34.99], [-8.78, 2.72, 33.27], [-8.83, 5.48, 33.16], [-6.97, 1.25, 33.02], [-10.56, 1.28, 33.12], [-8.86, 4.11, 31.48], [-7.12, -0.0, 31.15], [-2.98, 5.28, 52.98], [-4.84, 4.21, 53.3], [-4.92, 2.79, 51.49], [-4.96, 0.05, 51.52], [-3.09, 1.37, 51.48], [-14.61, 1.32, 51.57], [-4.97, 4.27, 49.72], [-14.86, 0.03, 49.7], [-2.97, 5.45, 49.67], [-0.98, 4.25, 49.63], [-0.99, 2.79, 47.84], [-0.98, 0.05, 47.84], [-15.02, 1.34, 47.84], [-2.78, 1.34, 47.84], [-0.98, 4.25, 46.05], [-2.96, -0.0, 46.0], [-14.84, -0.01, 46.0], [-4.94, 4.25, 45.95], [-4.95, 2.79, 44.16], [-4.94, 0.05, 44.16], [-3.15, 1.34, 44.16], [-14.66, 1.34, 44.16], [-4.94, 4.25, 42.38], [-14.84, -0.0, 42.33], [-2.96, -0.01, 42.33], [-0.98, 4.25, 42.28], [-0.99, 2.79, 40.49], [-0.98, 0.05, 40.49], [-15.02, 1.34, 40.49], [-2.78, 1.34, 40.49], [-0.98, 4.25, 38.7], [-2.96, -0.0, 38.65], [-14.84, -0.01, 38.65], [-4.94, 4.25, 38.61], [-4.96, 2.79, 36.83], [-4.94, 0.06, 36.83], [-3.16, 1.36, 36.88], [-14.63, 1.32, 36.76], [-4.88, 4.24, 35.05], [-14.76, 5.47, 34.88], [-2.91, 5.44, 35.14], [-0.91, 4.24, 35.08], [-1.03, 2.73, 33.34], [-1.12, 5.49, 33.28], [-15.1, 1.22, 32.91], [-2.81, 1.32, 33.35], [-1.48, 4.14, 31.63], [-15.69, 0.07, 31.08]], "largest_force_eV_per_A": 0.012}, "notes_on_the_results": {"warnings": ["In the slab of Cu₃VS₄, the elements' potentials have shifted from the bulk's by amounts that differ by 0.29 eV, and their mean places its edges.", "Cu₃VS₄'s bare levels, and so the dipole, are those of its partly filled plane, and may be far from a real surface's. So may the line-up, where the crystals hardly bond.", "The joined cell has rearranged, moving an atom of S in WS₂ by 1.9 Å, and another search could end elsewhere.", "Alone, the slab of WS₂ has rearranged, moving an atom of W by 1.8 Å, much as in the joined cell. Its bare levels are that slab's, and the work is measured against it.", "Alone, the slab of Cu₃VS₄ has rearranged, moving an atom of Cu by 3.9 Å. Its bare levels are that slab's, and the work is measured against it.", "The joined cell is the search's own, and wasn't started again from the lower bare film, so it may not be the lowest. A lower one would have a higher work, and could have another line-up and dipole.", "The comparison with measurements had each search's own bare slabs and joined cell, so it doesn't test a work that is found this way."], "why_null": "Values of interface_dipole_eV that aren't known to be sound are left out."}, "run_times": ["structure search with the learned potential PET-MAD and D3 (216 atoms): 270 s on 16 vCPUs (AMD EPYC).", "r²SCAN+rVV10 potentials and edges of a bulk crystal in our DFT code, 2 runs (6 to 8 atoms): 7 to 8 s each on 16 vCPUs (AMD EPYC).", "HSE06 band edges of a bulk crystal in our DFT code, 2 runs (6 to 8 atoms): 10 to 13 s each on 16 vCPUs (AMD EPYC).", "r²SCAN+rVV10 relaxation of a slab in our DFT code, 3 runs (96 to 216 atoms): 146 to 816 s each on 16 vCPUs (AMD EPYC).", "r²SCAN+rVV10 single point of a slab in our DFT code, 3 runs (96 to 216 atoms): 91 to 308 s each on 16 vCPUs (AMD EPYC, Intel Xeon).", "r²SCAN+rVV10 relaxation of the film that starts from the table's slab in our DFT code (96 atoms): 209 s on 16 vCPUs (Intel Xeon).", "r²SCAN+rVV10 single point of the film that starts from the table's slab in our DFT code (96 atoms): 53 s on 16 vCPUs (Intel Xeon).", "HSE06 band edges of WS₂, at listed points and over the zone, in our DFT code (6 atoms): 9 s on 16 vCPUs (AMD EPYC).", "HSE06 band edges of Cu₃VS₄, at listed points and over the zone, in our DFT code (8 atoms): 15 s on 16 vCPUs (Intel Xeon)."]}